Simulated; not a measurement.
{"material": "P6₃/mmc Os(10-10) on P-3m1 La₂O₃(01-11)", "family": "metals on semiconductors and insulators", "design": {"substrate": "La2O3", "film": "Os", "fit": 1}, "method": "One abrupt interface between two stoichiometric slabs in vacuum, at 0 K, with the film strained to the substrate. Indices are on the axes of each space group's standard setting. Each crystal was relaxed beforehand in r²SCAN+rVV10 in VASP. The learned potential PET-MAD ranked its faces and endings, and with D3 chose the arrangement, and but for magnetic metals and some other magnets set the film's thinning and inner displacements and each slab's far face, which DFT holds as they are. r²SCAN+rVV10 in our DFT code (PAW, 480 eV, dipole correction) relaxed up to 6 Å on each side of the interface, and the same atoms of each slab alone, for up to three pairs of endings. The values are those of the pair with the highest work of separation less the cost of its two cuts, which is the potential's less what the bare slabs gain in DFT. Band edges are those of the unstrained bulk crystals in HSE06, plus any spin–orbit shift from r²SCAN in VASP, lined up by the atoms' potentials in each slab's middle, and followed to the interface along any field there.", "check_against_measurements": {"summary": "The barriers were compared with published measurements on 249 pairs, whatever face was measured and with a pair's two barriers related by its measured gap, and were 0.45 eV off for electrons and 0.53 for holes (root mean square), with the largest misses on wide gaps. Their differences between two substrates under one metal beat predicting none, though for electrons only narrowly without the gaps of over 5 eV, but those between two metals on one substrate didn't: they were 0.44 eV off against 0.38, though 70% of those measured at 0.2 eV or more had the right sign. The works were compared with those of 62 pairs, mostly from liquid drops on ceramics or glass and then raised by 28% (the median by which the solid metals' calculated surface energies exceed their liquids' measured surface tensions), and were 0.76 J/m² too high on average, most of all on nitrides, SiC and diamond, and their differences were worse than predicting none (1.04 against 0.54 J/m²). The dipole is unchecked. Where two metals' barriers were calculated to differ by 0.65 eV or more, the measured difference was typically a third of that, so a ranking of metals is the calculation's, and may not hold in real contacts. The 25 electron barriers that were calculated at 0.6 eV or less, with 1.5 eV or more for holes, were 0.5 eV too low on average. About a fifth of the library was added after this comparison: most of its magnets, ordered alloys and semimetals, every crystal of over 24 atoms, and those with Pr, Nd or a noble gas. Eleven electron barriers with those metals, seven of them Cr's, were then 0.77 eV off, or 0.43 without Cr on BN, which was 2.2 eV too low. Three more were stopped unfinished.", "properties": {"electron barrier": {"bar": "missed, with an error in a change of substrate of 0.63 eV, against a bar of 0.40 and 1.31 for predicting no change", "least_change_taken_as_resolved": "0.65 eV"}, "hole barrier": {"bar": "missed, with an error in a change of substrate of 0.80 eV, against a bar of 0.40 and 1.71 for predicting no change", "least_change_taken_as_resolved": "0.8 eV"}}, "failed": {"a barrier's change between two metals on one substrate": "an error of 0.44 eV, against a bar of 0.40 and 0.38 for predicting no change", "work of separation": "an error in a change of 1.04 J/m², against a bar of 0.45 and 0.54 for predicting no change"}}, "known_limit": "Against measurements of liquid metals on crystals with a gap, this method's works of separation did worse than predicting no change. They are those of ideal, clean faces, and can be many times the measured ones, above all on diamond, SiC and nitrides.", "warnings": ["Nothing tests how far the two crystals would react in time, or whether this interface could be grown. Other faces, endings or oxygen contents can give very different values."], "substrate": {"formula": "La2O3", "space_group": "P-3m1", "lattice_lengths_A": [3.924, 3.924, 6.077], "face": "(01-11)", "cells_in_the_ending": 1, "outer_planes_before_relaxing": "O, LaO at 0.8 Å, La at 1.2 Å, O at 1.9 Å", "on_the_relaxed_bare_face": "each element's outermost atom lies at a depth of 0.0 Å for O and 0.6 Å for La", "hse06_gap_eV": 5.27, "r2scan_rvv10_gap_without_spin_orbit_coupling_eV": 4.18, "spin_orbit_coupling_included": true, "bare_ionisation_energy_eV": 5.93, "bare_electron_affinity_eV": 0.65}, "film": {"formula": "Os", "space_group": "P6_3/mmc", "lattice_lengths_A": [2.728, 2.728, 4.315], "face": "(10-10)", "cells_in_the_ending": 1, "outer_planes_before_relaxing": "Os, Os at 0.8 Å, Os at 2.4 Å", "note": "The lattice lengths are the unstrained crystal's, and the bare levels the strained film's.", "bare_work_function_eV": 5.21}, "fit": "7 cells of Os(10-10) on 3 of La₂O₃(01-11), with [1-21-1] along [10-1-1], in 82.0 Å² and 175 atoms; the film is strained by +1.0% and −1.5% in the plane and +0.3% along its normal", "values": {"electron_barrier_eV": 2.32, "hole_barrier_eV": 2.95, "work_of_separation_J_per_m2": 1.56, "shortest_distance_across_A": 1.99, "interface_dipole_eV": 2.24}, "standard_errors": {}, "definitions": {"electron_barrier_eV": "The substrate's conduction edge less the Fermi level.", "hole_barrier_eV": "The Fermi level less the substrate's valence edge.", "work_of_separation_J_per_m2": "The energy to part the interface into two relaxed slabs, with the film still strained.", "shortest_distance_across_A": "The shortest distance between an atom of the substrate and one of the film.", "interface_dipole_eV": "How far joining raises the film's levels against the substrate's, from where a common vacuum level puts them."}, "search": ["the learned potential PET-MAD, with D3's dispersion, relaxed 32 placings, and has a work of separation of 1.50 J/m² for this one", "La₂O₃ ends, before relaxing and in one cell of its face, in O, LaO at 0.8 Å, La at 1.2 Å, O at 1.9 Å", "Os ends, before relaxing and in one cell of its face, in Os, Os at 0.8 Å, Os at 2.4 Å"], "other_endings": [], "bonding": "shortest distance across 1.99 Å (Os–O, the film's atom first); contacts within 1.17 times their covalent radii and 0.7 Å of both atoms' shortest: Os–O 6.1 per nm² at 1.99–2.28 Å, Os–La 9.8 per nm² at 2.88–3.87 Å", "structure": {"cell_A": [[5.886, 6.963, 0.0], [-5.886, 6.963, 0.0], [0.0, 0.0, 44.8]], "symbols": "O La O La O O La O La O O La O La O O La O La O O La O La O O La O La O O La O La O O La O La O O La O La O O La O La O O La O La O O La O La O O La O La O O La O La O O La O La O O La O La O O La O La O O La O La O O La O La O O La O La O O La O La O Os Os Os Os Os Os Os Os Os Os Os Os Os Os Os Os Os Os Os Os Os Os Os Os Os Os Os Os Os Os Os Os Os Os Os Os Os Os Os Os Os Os Os Os Os Os Os Os Os Os Os Os Os Os Os Os Os Os Os Os Os Os Os Os Os Os Os Os Os Os", "substrate_atoms": 105, "positions_from_the_learned_potential_A": [[-0.0, 12.93, 6.65], [-3.93, 4.84, 7.23], [0.0, 9.79, 7.66], [1.96, 8.01, 7.79], [-0.0, 6.9, 8.44], [1.96, 11.31, 9.51], [-0.0, 10.14, 10.13], [1.96, 8.27, 10.34], [-3.92, 6.43, 10.72], [0.0, 12.28, 11.36], [0.0, 9.62, 12.46], [1.96, 8.49, 13.12], [-3.92, 6.63, 13.38], [0.0, 11.74, 13.65], [1.96, 10.62, 14.31], [1.96, 7.96, 15.42], [-3.92, 6.83, 16.09], [0.0, 11.94, 16.35], [1.96, 10.09, 16.61], [0.0, 8.96, 17.28], [-3.92, 6.3, 18.39], [0.0, 12.13, 19.06], [1.96, 10.28, 19.32], [-0.0, 8.43, 19.58], [1.96, 7.3, 20.25], [-0.0, 11.59, 21.36], [1.96, 10.47, 22.08], [-0.01, 8.69, 22.48], [-0.0, 13.76, 22.56], [-3.96, 5.6, 23.2], [1.95, 10.08, 24.48], [0.08, 8.79, 24.96], [-2.1, 7.0, 24.94], [-3.9, 5.33, 25.53], [0.27, 10.45, 26.85], [1.96, 5.97, 6.65], [3.92, 4.84, 7.23], [1.97, 2.83, 7.66], [-1.96, 8.01, 7.79], [-3.92, 6.9, 8.44], [-1.96, 11.31, 9.51], [1.96, 3.18, 10.13], [-1.96, 8.27, 10.34], [3.92, 6.43, 10.72], [1.96, 5.31, 11.36], [1.96, 2.65, 12.46], [-1.96, 8.49, 13.12], [3.92, 6.63, 13.38], [1.96, 4.78, 13.65], [-1.96, 10.62, 14.31], [-1.96, 7.96, 15.42], [3.92, 6.83, 16.09], [1.96, 4.98, 16.35], [-1.96, 10.09, 16.61], [-3.92, 8.96, 17.28], [3.92, 6.3, 18.39], [1.96, 5.17, 19.06], [-1.96, 10.28, 19.32], [-3.92, 8.43, 19.58], [-1.96, 7.3, 20.25], [1.99, 4.6, 21.35], [-1.95, 10.46, 22.07], [-3.91, 8.65, 22.42], [2.02, 6.78, 22.5], [3.95, 5.59, 23.19], [-1.9, 10.08, 24.54], [-3.94, 8.99, 25.18], [-5.87, 6.95, 25.12], [3.86, 5.27, 25.46], [1.8, 4.27, 26.14], [-1.96, 5.97, 6.65], [-0.0, 4.84, 7.23], [-1.96, 2.83, 7.66], [-0.0, 1.05, 7.79], [3.92, 6.9, 8.44], [0.0, 4.35, 9.51], [-1.96, 3.18, 10.13], [-0.0, 1.31, 10.34], [0.0, 6.43, 10.72], [-1.96, 5.31, 11.36], [-1.96, 2.65, 12.46], [0.0, 1.53, 13.12], [0.0, 6.63, 13.38], [-1.96, 4.78, 13.65], [0.0, 3.65, 14.31], [-0.0, 0.99, 15.42], [0.0, 6.83, 16.09], [-1.96, 4.98, 16.35], [-0.0, 3.12, 16.61], [3.92, 8.96, 17.28], [-0.0, 6.3, 18.39], [-1.96, 5.17, 19.06], [0.0, 3.32, 19.32], [3.92, 8.43, 19.58], [0.0, 0.34, 20.25], [-1.99, 4.62, 21.35], [-0.01, 3.5, 22.04], [3.91, 8.63, 22.34], [-2.03, 6.78, 22.53], [0.0, 5.65, 23.09], [-0.03, 3.03, 24.38], [3.91, 8.86, 25.22], [2.07, 7.14, 24.91], [-0.1, 5.35, 25.35], [-1.9, 4.14, 26.09], [1.55, 7.4, 38.15], [1.97, 9.89, 37.48], [2.81, 7.9, 35.92], [-2.65, 3.42, 35.13], [1.55, 7.4, 33.53], [1.97, 9.89, 32.75], [2.81, 7.9, 31.15], [-2.65, 3.43, 30.37], [1.54, 7.37, 28.79], [1.93, 9.85, 28.11], [-2.65, 10.39, 38.15], [3.66, 5.91, 37.48], [-1.39, 10.88, 35.92], [4.91, 6.41, 35.13], [-2.65, 10.39, 33.53], [3.66, 5.91, 32.75], [-1.38, 10.88, 31.15], [4.94, 6.41, 30.39], [-2.63, 10.37, 28.84], [3.67, 5.97, 28.22], [-0.97, 6.41, 38.15], [-0.55, 8.9, 37.48], [0.29, 6.9, 35.92], [0.71, 9.39, 35.13], [-0.97, 6.41, 33.53], [-0.55, 8.89, 32.75], [0.29, 6.9, 31.15], [0.71, 9.38, 30.39], [-0.95, 6.4, 28.8], [-0.59, 8.88, 28.09], [0.71, 2.43, 38.15], [1.13, 4.92, 37.48], [1.97, 2.92, 35.92], [2.39, 5.41, 35.13], [0.71, 2.43, 33.53], [1.13, 4.91, 32.76], [1.97, 2.92, 31.15], [2.38, 5.4, 30.41], [0.69, 2.44, 28.8], [1.24, 4.88, 28.04], [-3.49, 5.42, 38.15], [-3.07, 7.9, 37.48], [-2.23, 5.91, 35.92], [-1.81, 8.4, 35.13], [-3.49, 5.41, 33.53], [-3.08, 7.9, 32.76], [-2.23, 5.91, 31.15], [-1.8, 8.39, 30.39], [-3.51, 5.43, 28.83], [-3.06, 7.87, 28.11], [4.08, 8.4, 38.15], [-1.39, 3.92, 37.48], [-0.55, 1.93, 35.92], [-0.13, 4.42, 35.13], [4.07, 8.4, 33.53], [-1.39, 3.92, 32.75], [-0.55, 1.94, 31.15], [-0.12, 4.42, 30.36], [4.06, 8.44, 28.8], [-1.45, 3.92, 28.03], [-0.13, 11.38, 38.15], [-5.59, 6.91, 37.48], [1.13, 11.88, 35.92], [-4.34, 7.4, 35.13], [-0.13, 11.38, 33.53], [-5.59, 6.91, 32.75], [1.13, 11.88, 31.15], [-4.35, 7.41, 30.36], [-0.13, 11.4, 28.81], [-5.59, 6.95, 28.06]], "relaxed_positions_A": [[-0.0, 12.93, 6.65], [-3.93, 4.84, 7.23], [0.0, 9.79, 7.66], [1.96, 8.01, 7.79], [-0.0, 6.9, 8.44], [1.96, 11.31, 9.51], [-0.0, 10.14, 10.13], [1.96, 8.27, 10.34], [-3.92, 6.43, 10.72], [0.0, 12.28, 11.36], [0.0, 9.62, 12.46], [1.96, 8.49, 13.12], [-3.92, 6.63, 13.38], [0.0, 11.74, 13.65], [1.96, 10.62, 14.31], [1.96, 7.96, 15.42], [-3.92, 6.83, 16.09], [0.0, 11.94, 16.35], [1.96, 10.09, 16.61], [0.0, 8.96, 17.28], [-3.92, 6.3, 18.39], [0.0, 12.13, 19.06], [1.96, 10.28, 19.32], [0.0, 8.43, 19.58], [1.96, 7.3, 20.25], [-0.01, 11.55, 21.35], [1.95, 10.44, 22.08], [-0.01, 8.66, 22.46], [0.01, 13.72, 22.58], [-3.97, 5.55, 23.22], [1.95, 10.01, 24.48], [0.05, 8.76, 25.0], [-2.08, 6.92, 24.95], [-3.89, 5.26, 25.56], [0.34, 10.39, 26.88], [1.96, 5.97, 6.65], [3.92, 4.84, 7.23], [1.97, 2.83, 7.66], [-1.96, 8.01, 7.79], [-3.92, 6.9, 8.44], [-1.96, 11.31, 9.51], [1.96, 3.18, 10.13], [-1.96, 8.27, 10.34], [3.92, 6.43, 10.72], [1.96, 5.31, 11.36], [1.96, 2.65, 12.46], [-1.96, 8.49, 13.12], [3.92, 6.63, 13.38], [1.96, 4.78, 13.65], [-1.96, 10.62, 14.31], [-1.96, 7.96, 15.42], [3.92, 6.83, 16.09], [1.96, 4.98, 16.35], [-1.96, 10.09, 16.61], [-3.92, 8.96, 17.28], [3.92, 6.3, 18.39], [1.96, 5.17, 19.06], [-1.96, 10.28, 19.32], [-3.92, 8.43, 19.58], [-1.96, 7.3, 20.25], [1.99, 4.56, 21.34], [-1.95, 10.43, 22.09], [-3.91, 8.6, 22.38], [2.0, 6.73, 22.52], [3.95, 5.57, 23.22], [-1.92, 10.02, 24.53], [-3.95, 8.92, 25.23], [-5.84, 6.91, 25.12], [3.83, 5.23, 25.5], [1.81, 4.21, 26.23], [-1.96, 5.97, 6.65], [-0.0, 4.84, 7.23], [-1.96, 2.83, 7.66], [-0.0, 1.05, 7.79], [3.92, 6.9, 8.44], [0.0, 4.35, 9.51], [-1.96, 3.18, 10.13], [-0.0, 1.31, 10.34], [0.0, 6.43, 10.72], [-1.96, 5.31, 11.36], [-1.96, 2.65, 12.46], [0.0, 1.53, 13.12], [0.0, 6.63, 13.38], [-1.96, 4.78, 13.65], [0.0, 3.65, 14.31], [0.0, 0.99, 15.42], [0.0, 6.83, 16.09], [-1.96, 4.98, 16.35], [0.0, 3.12, 16.61], [3.92, 8.96, 17.28], [0.0, 6.3, 18.39], [-1.96, 5.17, 19.06], [0.0, 3.32, 19.32], [3.92, 8.43, 19.58], [0.0, 0.34, 20.25], [-1.99, 4.57, 21.34], [-0.01, 3.47, 22.04], [3.91, 8.59, 22.41], [-2.04, 6.74, 22.54], [-0.01, 5.62, 23.1], [-0.01, 2.98, 24.39], [3.9, 8.82, 25.16], [2.01, 7.04, 24.92], [-0.08, 5.3, 25.37], [-1.87, 4.03, 26.18], [1.58, 7.38, 38.23], [2.0, 9.87, 37.56], [2.84, 7.88, 36.0], [-2.62, 3.4, 35.21], [1.58, 7.38, 33.61], [2.0, 9.87, 32.83], [2.83, 7.88, 31.23], [-2.62, 3.4, 30.45], [1.56, 7.34, 28.89], [1.94, 9.82, 28.19], [-2.62, 10.37, 38.23], [3.69, 5.89, 37.56], [-1.36, 10.86, 36.0], [4.94, 6.39, 35.21], [-2.62, 10.37, 33.61], [3.69, 5.89, 32.84], [-1.36, 10.86, 31.23], [4.97, 6.37, 30.48], [-2.6, 10.34, 28.91], [3.71, 5.94, 28.29], [-0.94, 6.39, 38.23], [-0.52, 8.87, 37.56], [0.32, 6.88, 36.0], [0.74, 9.37, 35.21], [-0.94, 6.39, 33.61], [-0.52, 8.87, 32.83], [0.32, 6.88, 31.23], [0.74, 9.38, 30.48], [-0.93, 6.38, 28.88], [-0.56, 8.87, 28.17], [0.74, 2.41, 38.23], [1.16, 4.9, 37.56], [2.0, 2.9, 36.0], [2.42, 5.39, 35.21], [0.74, 2.41, 33.61], [1.16, 4.89, 32.83], [2.0, 2.91, 31.23], [2.43, 5.39, 30.48], [0.72, 2.41, 28.88], [1.26, 4.88, 28.14], [-3.46, 5.39, 38.23], [-3.04, 7.88, 37.56], [-2.2, 5.89, 36.0], [-1.78, 8.38, 35.21], [-3.46, 5.39, 33.61], [-3.04, 7.88, 32.84], [-2.19, 5.88, 31.23], [-1.78, 8.38, 30.5], [-3.47, 5.42, 28.9], [-3.04, 7.87, 28.21], [4.11, 8.38, 38.23], [-1.36, 3.9, 37.56], [-0.52, 1.91, 36.0], [-0.1, 4.4, 35.21], [4.1, 8.38, 33.61], [-1.36, 3.9, 32.83], [-0.53, 1.92, 31.22], [-0.1, 4.4, 30.42], [4.06, 8.42, 28.88], [-1.42, 3.87, 28.1], [-0.1, 11.36, 38.23], [-5.56, 6.89, 37.56], [1.16, 11.86, 36.0], [-4.31, 7.38, 35.21], [-0.1, 11.36, 33.61], [-5.57, 6.88, 32.83], [1.17, 11.86, 31.23], [-4.31, 7.39, 30.46], [-0.1, 11.37, 28.9], [-5.54, 6.91, 28.17]], "largest_force_eV_per_A": 0.045}, "run_times": ["structure search with the learned potential PET-MAD and D3 (175 atoms): 183 s on 16 vCPUs (Intel Xeon).", "r²SCAN+rVV10 potentials and edges of a bulk crystal in our DFT code (5 atoms): 6 s on 16 vCPUs (AMD EPYC).", "HSE06 band edges of a bulk crystal in our DFT code (5 atoms): 7 s on 16 vCPUs (AMD EPYC).", "r²SCAN+rVV10 relaxation of a slab in our DFT code, 3 runs (70 to 175 atoms): 108 to 967 s each on 16 vCPUs (Intel Xeon).", "r²SCAN+rVV10 single point of a slab in our DFT code (175 atoms): 433 s on 60 vCPUs (Intel Xeon).", "r²SCAN+rVV10 single point of a slab in our DFT code, 2 runs (70 to 105 atoms): 136 to 245 s each on 16 vCPUs (Intel Xeon)."]}